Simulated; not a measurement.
{"series": "Wet etching by H₂O₂ with NH₃, as an oxidant, with 3 further water molecules: A bond on an edge of a ten-atom cage cut from silicon and capped with H, as on a (100) face", "what_changes": "the centre's groups", "about": "These values are gathered from the members' own records, and the series may have further members that aren't given here. A pair of members is compared in the methods that have both. The methods disagree on it if two put it in opposite orders, each by more than any stated margin, and it's otherwise too close to tell if one is within that margin. Signs are counted likewise. A percentage is null where the mean size is within the margin. Agreement between methods doesn't show that they're right.", "quantities": [{"quantity": "the free-energy barrier at 25 °C, in kJ/mol, as the largest rise from the separate reactants, their complex or an intermediate", "methods_and_checks": ["Each cluster is a free molecule, whose name gives the bond that breaks after a dash, or as atoms 1 and 2 of its SMILES, and one step's rate isn't a film's etch rate. The functionals' values are def2-TZVPD single points by PySCF 2.15.1, in SMD water unless another continuum is named, on B3LYP-D4's structures, which a learned potential proposed, and with B3LYP-D4's vibrations. Any CCSD(T) is Psi4 1.11's DLPNO, with MP2's correction to the basis limit and ωB97M-V's solvation. The separate reactants are the cluster alone, and the etchant with its waters, each at 1 mol/L but for water, which is pure. Every method's barrier is along the path whose top is the lowest found by ωB97M-V, though it may start from a minimum beside that path, and every method's highest free energy is on that same path, which needn't be the lowest by the other methods. These calculations missed their check against measurements. ωB97M-V's barriers are 13 kJ/mol (17%) off on average for molecules in water, and order 49 of 53 clearly different pairs rightly, but its differences are about as far off as the measured ones are large. Against films' etch rates it's 27 kJ/mol (30%) off for Si, Ge and their compounds, and 44 (54%) too low for metals' oxides. It orders only 24 of 35 clear pairs of films rightly, and wrongly makes nitride faster than silica in dilute HF, and Ge slower than Si in H₂O₂.", "In our oxidations by peroxides, ωB97M-V is on average 14 kJ/mol (about 12% of the barrier) above CCSD(T) at 100 highest saddles whose O–O is over 1.7 Å, by up to 49, but on average level with it at 292 shorter ones. So a barrier with a long O–O is probably too high, and its choice between two mechanisms with unlike O–O lengths is unreliable.", "The products' complex is the lowest oxidised form that was found, which may lie further steps beyond the last saddle.", "The etchant's parts start together, and the cost of bringing them together from a dilute bath is left out."], "members": [{"member": "SiH₂–Si on an edge of a ten-atom cage cut from silicon and capped with H, as on a (100) face", "note": "Oxidation in several steps. Its zero leaves out the coming together of NH₃ and H₂O₂ from a dilute bath, whose free energy is +3 kJ/mol by ωB97M-V at 1 mol/L, from three waters round each.", "PBE0-D3(BJ)": 75.9, "r²SCAN-D4": 53.9, "LC-ωPBE-D3(BJ)": 109.8, "ωB97M-V in C-PCM": 89.5}, {"member": "SiHF–Si on an edge of a ten-atom cage cut from silicon and capped with H, as on a (100) face", "note": "Oxidation in several steps. Its zero leaves out the coming together of NH₃ and H₂O₂ from a dilute bath, whose free energy is +3 kJ/mol by ωB97M-V at 1 mol/L, from three waters round each.", "ωB97M-V": 25.5, "PBE0-D3(BJ)": 31.2, "r²SCAN-D4": 25.6, "LC-ωPBE-D3(BJ)": 42.8, "ωB97M-V in C-PCM": 30.4}, {"member": "Si(OH)₂–Si on an edge of a ten-atom cage cut from silicon and capped with H, as on a (100) face", "note": "Oxidation in several steps. Its zero leaves out the coming together of NH₃ and H₂O₂ from a dilute bath, whose free energy is +3 kJ/mol by ωB97M-V at 1 mol/L, from three waters round each.", "ωB97M-V": 45.5, "PBE0-D3(BJ)": 45.7, "r²SCAN-D4": 36.4, "LC-ωPBE-D3(BJ)": 65.8, "ωB97M-V in C-PCM": 53.9}, {"member": "SiF₂–Si on an edge of a ten-atom cage cut from silicon and capped with H, as on a (100) face", "note": "Oxidation in several steps. Its zero leaves out the coming together of NH₃ and H₂O₂ from a dilute bath, whose free energy is +3 kJ/mol by ωB97M-V at 1 mol/L, from three waters round each.", "ωB97M-V": 29.7, "PBE0-D3(BJ)": 40.3, "r²SCAN-D4": 32.2, "LC-ωPBE-D3(BJ)": 35.5, "ωB97M-V in C-PCM": 37.3}]}, {"quantity": "the path's highest free energy above the separate reactants at 25 °C, in kJ/mol", "methods_and_checks": ["Each cluster is a free molecule, whose name gives the bond that breaks after a dash, or as atoms 1 and 2 of its SMILES, and one step's rate isn't a film's etch rate. The functionals' values are def2-TZVPD single points by PySCF 2.15.1, in SMD water unless another continuum is named, on B3LYP-D4's structures, which a learned potential proposed, and with B3LYP-D4's vibrations. Any CCSD(T) is Psi4 1.11's DLPNO, with MP2's correction to the basis limit and ωB97M-V's solvation. The separate reactants are the cluster alone, and the etchant with its waters, each at 1 mol/L but for water, which is pure. Every method's barrier is along the path whose top is the lowest found by ωB97M-V, though it may start from a minimum beside that path, and every method's highest free energy is on that same path, which needn't be the lowest by the other methods. These calculations missed their check against measurements. ωB97M-V's barriers are 13 kJ/mol (17%) off on average for molecules in water, and order 49 of 53 clearly different pairs rightly, but its differences are about as far off as the measured ones are large. Against films' etch rates it's 27 kJ/mol (30%) off for Si, Ge and their compounds, and 44 (54%) too low for metals' oxides. It orders only 24 of 35 clear pairs of films rightly, and wrongly makes nitride faster than silica in dilute HF, and Ge slower than Si in H₂O₂.", "In our oxidations by peroxides, ωB97M-V is on average 14 kJ/mol (about 12% of the barrier) above CCSD(T) at 100 highest saddles whose O–O is over 1.7 Å, by up to 49, but on average level with it at 292 shorter ones. So a barrier with a long O–O is probably too high, and its choice between two mechanisms with unlike O–O lengths is unreliable.", "The products' complex is the lowest oxidised form that was found, which may lie further steps beyond the last saddle.", "The etchant's parts start together, and the cost of bringing them together from a dilute bath is left out."], "members": [{"member": "SiH₂–Si on an edge of a ten-atom cage cut from silicon and capped with H, as on a (100) face", "PBE0-D3(BJ)": 75.9, "r²SCAN-D4": 53.9, "LC-ωPBE-D3(BJ)": 109.8, "ωB97M-V in C-PCM": 89.5}, {"member": "SiHF–Si on an edge of a ten-atom cage cut from silicon and capped with H, as on a (100) face", "ωB97M-V": 23.0, "PBE0-D3(BJ)": 31.2, "r²SCAN-D4": 25.6, "LC-ωPBE-D3(BJ)": 42.8, "ωB97M-V in C-PCM": 30.4}, {"member": "Si(OH)₂–Si on an edge of a ten-atom cage cut from silicon and capped with H, as on a (100) face", "ωB97M-V": 45.5, "PBE0-D3(BJ)": 45.7, "r²SCAN-D4": 36.4, "LC-ωPBE-D3(BJ)": 65.8, "ωB97M-V in C-PCM": 53.9}, {"member": "SiF₂–Si on an edge of a ten-atom cage cut from silicon and capped with H, as on a (100) face", "ωB97M-V": 29.7, "PBE0-D3(BJ)": 40.3, "r²SCAN-D4": 32.2, "LC-ωPBE-D3(BJ)": 35.5, "ωB97M-V in C-PCM": 37.3}]}]}